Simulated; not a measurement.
{"capacitor": "A film of polar (Pca2₁) HfO₂ (001), 8 cation planes thick, at the polar bulk's lattice, between VO₂-ended SrVO₃(001) electrodes", "model": "It's a periodic stack at 0 K, which starts as one domain with abrupt, coherent interfaces, though the search may move their outermost anions. One slab of the electrode joins the film's top to the next image's bottom, which shorts the capacitor. The cell's area is 26.2 Å², each plane has 2 of the film's cations, and the electrodes are strained onto it. Unless a change is named, the film starts stoichiometric, with each face ending in half of a plane of O, one for each outermost cation. Polarisation is counted from the cubic fluorite's, with every O kept between its two planes of cations.", "method": "Plane-wave PAW DFT in VASP 6.6.1 at 520 eV, with 6 irreducible k-points, Gaussian smearing of 0.15 eV and no spin. For each face the learned potential PET-MAD proposed structures, from a basin-hopping search of the registry and the outermost atoms' places, at one orientation of the electrode. Where it found several low ones, they were ranked by three DFT steps each, in a film of 6 cation planes whose middle was held as in the bulk. The whole stack's atoms and its third cell vector were then relaxed in r²SCAN+rVV10, with PET-MAD proposing the steps. Every other method is a single point on that structure. A barrier is the distance from the Fermi level to the film's band edge, extrapolated to its outermost cations along the straight line of the electrostatic potential at its middle's atoms, whose slope is the field. In a polar (001) fluorite that line is fitted with a tail from each face, which falls to 31% a plane, so its field is the one that the middle would have without the faces' distortions. r²SCAN+rVV10's edges are those of a crystal that repeats the film's middle, on a Γ-centred mesh and without spin–orbit coupling. Each other method's edges are those, moved by its difference from r²SCAN+rVV10 in the bulk. r²SCAN+rVV10, PBEsol, LDA and RPBE, whose gaps are too small, are each self-consistent in the whole stack. The values with HSE06's edges keep r²SCAN+rVV10's potential and Fermi level in the stack. Here HSE06 is also self-consistent in the whole stack, electrode included, on a coarser mesh of 2 irreducible k-points. Its difference from r²SCAN+rVV10 on that mesh is added to r²SCAN+rVV10's values on the usual one. A hybrid isn't reliable in metals, so neither HSE06 value is a reference for the other. As a second code, Quantum ESPRESSO 7.5 repeats PBEsol on the same structure and k-points, with PseudoDojo's norm-conserving pseudopotentials at 84 Ry.", "known_errors": "These ideal interfaces miss our marks against measured ones, which are rough, oxidised and full of defects. Our 52 barriers with HSE06's edges are a mean of 0.6 eV (28%) off, counting three that we couldn't calculate as wholly wrong, and their changes between electrodes 0.47 eV (94%), with 71% of signs right. In GaN the Fermi level always came out too near the valence band, by up to 1.2 eV. In our own tests, HSE06 in the whole stack differed from its edges alone by a mean of 0.15 eV, and by up to 0.7 (25%). An electrode twice as thick moved two stacks' barriers by up to 0.07 eV (3%), and Quantum ESPRESSO matched VASP's PBEsol barriers to a mean of 0.01 eV (under 1%). Faces of nearly the same energy can have very different barriers, and the search can miss a lower one. Between HfO₂, Hf₀.₅Zr₀.₅O₂ and ZrO₂ on one electrode, beyond the usual shift between those films, 30% of the barriers differed by over 0.25 eV (14% of their mean), and the worst by 2.5 eV, which can reverse the change on switching. So such a difference may come from the face that was found, and not from the film or electrode.", "numerical_checks": "The relaxation took 7 DFT points, and left a largest force of 0.042 eV/Å. With the faces' tails fitted, r²SCAN+rVV10's voltage across the film, as the top's barrier less the bottom's, is 0.85 V, where a plain line gives 0.60. A single point with spin ended with moments of up to 1.36 µB, on V, and an energy 1.560 eV a cell lower. A finer k-mesh moves PBEsol's barriers by up to 0.024 eV (0.6% of its gap), and the voltage across the film from 0.819 to 0.818 V (by 0%). Spin moves r²SCAN+rVV10's barriers by up to 0.629 eV (12.7% of its gap), and the voltage across the film from 0.855 to 0.970 V (by 13%).", "doubts": ["The electrode is strained by up to 7.2%."], "the_film's_bulk": {"lattice": "stress-free", "atoms_in_its_cell": 12, "that_cell's_r²SCAN+rVV10_edges_A": [5.221, 5.012, 5.035], "angles_deg": [90.0, 90.0, 90.0], "gaps_eV": {"r²SCAN+rVV10": 4.95, "PBEsol": 4.36, "LDA": 4.28, "RPBE": 4.54, "TASK": 5.82, "HSE06": 6.12}, "the_polar_phase's_r²SCAN+rVV10_polarisation_across_the_film_uC_per_cm2": 54.8, "its_PBEsol_optical_permittivity": 5.0}, "the_electrodes": {"crystal": "cubic perovskite SrVO₃", "face": "VO₂-ended SrVO₃(001)", "r²SCAN+rVV10_bulk_a_b_c_A": [3.82, 3.82, 3.82], "principal_strains_to_fit_the_film_percent": [-3.3, -7.2], "atomic_planes": 7, "atoms_in_its_first_plane": {"O": 4, "V": 2}}, "outcome_polarised_upwards": "It stays polar, with 113% of the bulk's polarisation across its middle.", "barriers_at_the_bottom_and_top_eV": {"HSE06's edges on r²SCAN+rVV10's line-up": {"for_electrons": [2.82, 3.67], "for_holes": [3.36, 2.5]}, "r²SCAN+rVV10": {"for_electrons": [2.39, 3.25], "for_holes": [2.61, 1.75]}, "PBEsol": {"for_electrons": [2.09, 2.91], "for_holes": [2.33, 1.51]}, "LDA": {"for_electrons": [2.04, 2.85], "for_holes": [2.29, 1.49]}, "RPBE": {"for_electrons": [2.22, 3.06], "for_holes": [2.38, 1.54]}, "HSE06 in the whole stack": {"for_electrons": [2.87, 3.69], "for_holes": [3.31, 2.48]}, "PBEsol in Quantum ESPRESSO": {"for_electrons": [2.09, 2.94], "for_holes": [2.35, 1.51]}}, "upward_field_in_the_film_MV_per_cm": {"r²SCAN+rVV10": 4.9, "PBEsol": 4.7, "LDA": 4.6, "RPBE": 4.8, "HSE06 in the whole stack": 4.7, "PBEsol in Quantum ESPRESSO": 4.8}, "barriers_on_the_coarser_mesh_eV": {"r²SCAN+rVV10": {"for_electrons": [2.38, 3.26], "for_holes": [2.62, 1.74]}, "HSE06": {"for_electrons": [2.85, 3.7], "for_holes": [3.32, 2.47]}}, "notes_on_the_results": {"doubts": ["In this stack, the bottom electrode's plane 1, counted from the film, rearranged, with atoms 0.9 Å (rms) from its crystal's sites.", "In this stack, the top electrode's plane 1, counted from the film, rearranged, with atoms 0.5 Å (rms) from its crystal's sites.", "In this stack, spin moves r²SCAN+rVV10's barriers by up to 0.629 eV (12.7% of its gap), and the voltage across the film from 0.855 to 0.970 V (by 13%)."]}, "run_times": ["search for an interface's structure with the learned potential PET-MAD, 2 runs (60 atoms): 410 to 491 s each on 32 vCPUs (AMD EPYC).", "first relaxation of a capacitor with the learned potential PET-MAD, 6 runs (72 to 84 atoms): 10 to 14 s each on 8 vCPUs (AMD EPYC).", "PBEsol single points of a capacitor, and of a crystal that repeats its film's middle, in Quantum ESPRESSO (84 atoms): 1,848 s on 32 vCPUs (AMD EPYC)."]}